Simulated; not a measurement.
{"formula": "Ce2O(AsO4)2", "space_group": "Cmce", "property": "orbital make-up of the electronic states", "method": {"name": "r²SCAN, with Löwdin's projections of the states", "program": "our DFT code", "known_error": "In our tests on 61 crystals, our DFT code and VASP agreed within 0.05 eV on a centre and 1 point on a share nine times in ten, but another choice of orbitals often changes a share by 10 to 60% of itself, and typically moves a centre by 0.1 eV, or by 0.3 for an early metal's d and 0.7 for a metal's p."}, "notes": ["Our DFT code projects the states on free atoms' orbitals, made orthogonal by Löwdin's method, and our own script averages over energy, so counts and shares are approximate.", "A shell's centre is the mean energy of the middle 80% of its filled states, over all its element's atoms, and its marks are the means around their 10% and 90% points. Its count includes its share of the bonds, so a formally empty shell has one too.", "What a shell has below the lowest energy that is counted, as in the 2s bands of N, O and F, is left out, so its count can be short.", "Energies are from the valence-band top, and states are counted down to −12 eV, or −17 for As 4s. A shell may have gaps between its marks, so its centre is a mean and needn't be a level. Weight in a distant band can pull a mark far out, and the centre too.", "The shares of the highest filled and the lowest empty state are means over any states that are degenerate with them. Those within 0.3 eV can differ, since a flatter band nearby can outweigh that state.", "The rest of the states lies in shells that aren't named, such as most elements' outer s, or in no orbital, as between the atoms. Most metals' empty p shells aren't projected on, so their neighbours' counts and shares take in part of that weight.", "The d shell of Ce is wide enough to take in part of the neighbours' states, so its weight in the filled states can be too high.", "These states are calculated without spin–orbit coupling, which would split Ce 4f.", "The remaining notes are on the crystal's structure and ground state.", "The gap in r²SCAN is typically 20 to 30% too narrow, by our tests."], "values": {"filled_shells": {"Ce 5d": {"electrons_per_atom": 1.3, "centre_eV": -2.48, "lower_mark_eV": -5.3, "upper_mark_eV": -0.9}, "Ce 4f": {"electrons_per_atom": 0.9, "centre_eV": -1.0, "lower_mark_eV": -3.0, "upper_mark_eV": -0.3}, "As 4s": {"electrons_per_atom": 0.5, "centre_eV": -7.64, "lower_mark_eV": -11.6, "upper_mark_eV": -7.2}, "As 4p": {"electrons_per_atom": 1.1, "centre_eV": -4.17, "lower_mark_eV": -4.7, "upper_mark_eV": -2.6}, "O 2p": {"electrons_per_atom": 4.8, "centre_eV": -1.71, "lower_mark_eV": -4.7, "upper_mark_eV": -0.3}}, "shares_within_0.3_eV_of_the_valence_band_top_percent": {"O 2p": 94, "Ce 4f": 3, "Ce 5d": 1, "the rest": 2}, "shares_within_0.3_eV_of_the_conduction_band_bottom_percent": {"Ce 4f": 96, "O 2p": 2, "the rest": 1}, "shares_of_the_highest_filled_state_percent": {"O 2p": 98, "Ce 4f": 1, "the rest": 1}, "shares_of_the_lowest_empty_state_percent": {"Ce 4f": 98, "As 4s": 1, "Ce 5d": 1, "the rest": 1}}, "structure": {"cell": {"a": 7.223, "b": 9.342, "c": 12.988}, "sites": [["Ce", "8f", 0, 0.2025, 0.0653], ["As", "8f", 0, 0.1025, 0.3551], ["O", "4a", 0, 0, 0], ["O", "8f", 0, 0.0732, 0.6199], ["O", "8f", 0, 0.1284, 0.2284], ["O", "16g", 0.1768, 0.1871, 0.4166]], "relaxed_in": "r²SCAN", "starting_structure": "a guess, made by putting other elements into another crystal's structure, and relaxing or resizing it with learned potentials"}, "ground_state": {"method": "r²SCAN", "program": "our DFT code", "energy_above_hull_meV_per_atom": 0, "magnetic_order": "none"}, "run_times": {"this_property": ["Our DFT code, r²SCAN single point with density of states (26 atoms, 75 k-points, 500-point k-mesh for the density of states): 84 s on 16 vCPUs (Intel Xeon)."]}}